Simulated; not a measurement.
{"film": "amorphous In–Ga–Zn oxide (In:Ga:Zn = 3:1:1)", "defect": "one H in an oxygen vacancy", "series": "Single H atoms in oxygen vacancies in amorphous In–Ga–Zn oxide (In:Ga:Zn = 3:1:1), from site to site", "method": "Plane-wave PAW DFT in our DFT code, at the one k-point (¼, ¼, ¼) and at the film's own fixed lattice. r²SCAN found the structures, with the middle of a smooth cutoff at 330 eV in the searches and then at 540 eV. HSE06, DD-PBE0 and HISS are single points at those structures, at 510 eV. DD-PBE0 has 1/ε∞ = 0.26 of exact exchange, by the film's calculated ε∞, and HISS is a double range-separated hybrid. An even number of electrons was relaxed without spin, and then tested for a lower magnetic state in r²SCAN, but in the hybrids only at saddles with a narrow gap. \"HSE06, relaxed\" is no single point, but has each structure converged again in HSE06. At each charge DFT relaxed starting structures about the site, and for a full shell that stayed there a learned potential proposed more. The lowest form at the site was taken, which needn't be the lowest in the cell. Where hops were searched, it then settled, step by step, into any lower minimum that it reaches with its electrons kept, either over less than 0.2 eV or, if that minimum is no hop away, by a way no higher than its lowest hop. Values are for the settled form unless they say otherwise. Only forms with the H on metal were searched, and a hydroxyl beside trapped electrons may lie lower. Further electrons count as the defect's if a metal within 4.2 Å of the H has a good share of them, so their trap may be a new bond beside it. Some starts at −1 moved metals or an O by 1 to 3 Å to make room for one, and how fast such a form arises is unknown. The learned potential followed up only the first round of those starts, and only where that gave a new or lower form. A hop moves an O or H by over 1.5 Å to another site, or changes what an H is bonded to. It keeps any trapped electrons at every minimum and saddle on its way, and in r²SCAN has a barrier back of at least 0.15 eV. Its barrier is r²SCAN's highest saddle over the start, with no zero-point energy or correction for images. Where it has several, those within 0.1 eV of that one were tested too, and some lower ones, as where its prefactor is large. Its rate adds the waiting time over any of them that lengthens the wait by a quarter or more in some method. An untested one may still be the slowest. A rate is along that one way, and counts no time in any minimum but the start. A hop's end may fall further. A single hop may be undone, so these aren't the activation energies of diffusion. Climbing-image nudged elastic bands (NEBs) ran towards the likeliest neighbouring minima. A saddle was sought at each hump, and any that converged was relaxed down both sides, until saddles, or NEBs with no hump, joined the two ends, or a few rounds had run. The lowest hops found are given, with each sort of end in turn. Rates are from harmonic transition-state theory with quantum modes and no thermal expansion, times Skodje and Truhlar's tunnelling factor for a parabolic barrier. A prefactor is one saddle's rate divided by exp(−barrier/kT), so it includes the zero-point energy, which the barrier leaves out. Every method's rate has r²SCAN's prefactor, in which any other mode within 15 cm⁻¹ of zero counts as 15. The modes are the whole cell's, at the lower cutoff. Structures and charges are r²SCAN's. In, Ga and Zn count as bonded to O within 2.65, 2.35 and 2.5 Å, and to H within 2.45, 2.2 and 2.25. A bond to O is broken or made if it passes that by 0.15 Å on both sides. Coordinates are in Å from the O, the vacant site, the H or the middle of two H.", "film's_making": "The film is modelled by 8 cubic, periodic and stoichiometric cells of 168 atoms, with no surface and no hydrogen of their own. A learned potential cooled each from a melt, at 10 K/ps from 1,900 to 700 K, at no pressure. r²SCAN relaxed the cells to zero pressure, though a cube keeps a shear stress of about 1 GPa, and aged them: it put a vacancy (neutral, and +2) or a proton at each O, or a hydride beside each metal atom, relaxed, undid that and relaxed again, and kept any form that was over 0.04 eV lower with no O–O or metal–metal bond. A wider search can still find lower ones. A sputtered or ALD film isn't made so, and its structure may differ.", "known_errors": "At 34 sites r²SCAN's search was repeated with twice the effort and another seed. Of their 50 lowest barriers, 37 stayed within 0.05 eV. The rest moved by a median of 24%, and three several-fold, mostly as the defect began in another form. At the full cutoff and with opposite finite differences, 12 hops' r²SCAN prefactors moved by 0.08 of a decade (root mean square; 20%), but the harmonic approximation itself wasn't tested. Converged again in cells eight times as large, in r²SCAN at the lower cutoff, 61 barriers moved by 0.10 eV (root mean square; 12% of their mean), and most where the defect rearranges the film widely. Nine more had saddles whose filled level lay over r²SCAN's conduction edge or within 0.3 eV of it, and at least four of those ionised. Even with their electrons kept at the defect, the nine fell by 25% on average (17% in HSE06 at those structures), and two by over 75%. At the same structures, 31 r²SCAN barriers differed in VASP by 0.05 eV (root mean square; 6%). Against the RPA at the same structures, 36 barriers of defects with H were on average 12% lower in r²SCAN, and 7 to 8% in HSE06 and DD-PBE0, while HISS's scattered by 12%. For 24 of bare vacancies, the root mean square difference was 5% in HSE06 and DD-PBE0, 10% in r²SCAN and 14% in HISS.", "lab_check": "We found no measured barrier or rate that is known to be this defect's, so these values are unchecked. Models of films' anneals and transistors' drift that were built on like calculations have missed their tests against measurements.", "cell": {"atoms": "In42 Ga14 Zn14 O98", "side_Å": 12.97, "film's_density_g/cm³": 6.27}, "site": "cell 8, site 108 (In2Zn2), an O that was chosen at random, apart from its cell's others", "charges": [{"charge": "+1", "start": {"vacant_O_site_in_the_perfect_film": {"its_metals_(and_how_many_O_each_has)": "Zn at 1.91 Å (4 O), Zn at 2.09 Å (4 O), In at 2.09 Å (5 O), In at 2.20 Å (5 O)", "Bader_charge_e": -1.27, "electron's_potential_energy_over_the_mean_at_O_eV": -0.2}, "hydrogen_is": "H on metal", "hydrogen": [{"nearest_O_Å": 2.445, "its_metals": "Zn at 1.68 Å (4 O), In at 1.79 Å (4 O)", "Bader_charge_e": -0.38}]}, "search": "55 relaxations at neighbouring places, 40 NEBs and 49 saddles", "ionising": "It can give electrons to the conduction band, as it becomes a hydroxyl. In r²SCAN the lowest such way found has its top 1.81 eV over the start. That is only an upper bound, and has no rate, since the band lies well over its true edge at this k-point.", "hops": [{"hop": "from H on metal to a hydroxyl", "saddles_on_the_way": 1, "H_moves_Å": [2.51], "film's_change": {"furthest_move": "O by 0.50 Å", "bonds_broken": "1 Zn–O"}, "saddle": {"its_unstable_mode_moves_most": "H", "hydrogen": [{"nearest_O_Å": 1.551, "its_metals": "Zn at 1.70 Å (3 O), In at 1.95 Å (4 O)", "Bader_charge_e": -0.14}], "atoms_within_3.5_Å_of_the_moving_H_xyz": "H 0.00 0.00 0.00; O -0.46 -0.37 1.43; Zn 0.05 1.62 -0.52; In 0.91 -0.80 -1.53; O -0.38 -2.41 -0.11; In -2.10 -1.38 0.49; O -0.94 2.39 1.10; In 0.76 -2.12 1.70; O 1.74 2.29 0.22; Zn -1.33 0.97 2.44; O 2.82 -0.85 -0.46; O -3.05 0.00 -0.72; In 2.96 0.73 0.90; O 2.13 -0.65 2.32; O -0.69 2.36 -2.14; Zn -2.40 1.02 -2.18; O 1.68 0.70 -2.87", "imaginary_wavenumber_cm⁻¹": 850}, "end": {"hydrogen_is": "a hydroxyl", "hydrogen": [{"nearest_O_Å": 0.97, "next_O_Å": 2.39, "between_those_O_Å": 2.65, "nearest_O's_metals": "Zn at 1.95 Å (4 O), In at 2.25 Å (5 O), In at 2.32 Å (5 O)", "Bader_charge_e": 0.52}], "trapped_electrons": {"of_the_highest_filled_level": "In with 4 O has 18% (and gains 0.63 e), Zn with 3 O has 14% (and gains 0.37 e)", "closest_of_those_metals": "In–Zn at 2.59 Å, against 3.01 in the perfect film"}}, "end_over_the_start_eV": {"r²SCAN": -0.4, "HSE06": -0.45, "DD-PBE0": -0.44, "HISS": -0.31, "HSE06, relaxed": -0.46}, "barrier_eV": {"r²SCAN": 0.6, "HSE06": 0.64, "DD-PBE0": 0.65, "HISS": 0.78, "HSE06, relaxed": 0.64}, "barrier's_range_across_methods": {"eV": 0.19, "percent_of_their_mean": 28}, "zero-point_change_eV": -0.09, "rates": {"100 °C": {"prefactor_THz": 160.0, "log10_of_the_rate_per_second": {"r²SCAN": 6.1, "HSE06": 5.6, "DD-PBE0": 5.4, "HISS": 3.6, "HSE06, relaxed": 5.6}, "range_in_decades": 2.5, "H's_rate_over_D's": 2.6}, "250 °C": {"prefactor_THz": 79.0, "log10_of_the_rate_per_second": {"r²SCAN": 8.1, "HSE06": 7.7, "DD-PBE0": 7.6, "HISS": 6.3, "HSE06, relaxed": 7.8}, "range_in_decades": 1.8, "H's_rate_over_D's": 1.9}, "400 °C": {"prefactor_THz": 58.0, "log10_of_the_rate_per_second": {"r²SCAN": 9.3, "HSE06": 9.0, "DD-PBE0": 8.9, "HISS": 7.9, "HSE06, relaxed": 9.0}, "range_in_decades": 1.4, "H's_rate_over_D's": 1.7}}}, {"hop": "H moves among the metals", "saddles_on_the_way": 1, "H_moves_Å": [3.41], "film's_change": {"furthest_move": "O by 1.57 Å", "move_over_0.5_Å": "4 O, 2 In and 1 Zn", "bonds_broken": "3 In–O and 1 Zn–O", "bonds_made": "4 In–O and 1 Zn–O"}, "saddle": {"its_unstable_mode_moves_most": "H", "hydrogen": [{"nearest_O_Å": 2.317, "its_metals": "In at 1.81 Å (4 O), In at 2.12 Å (5 O)", "Bader_charge_e": -0.38}], "atoms_within_3.5_Å_of_the_moving_H_xyz": "H 0.00 0.00 0.00; In 1.75 0.33 0.32; In -1.13 -0.25 1.77; O -0.66 1.31 -1.80; O 0.56 0.97 2.34; O 0.19 -1.78 2.13; O 2.25 -1.62 -0.22; O -2.36 1.19 1.00; Zn -1.70 2.25 -0.42; O -1.86 -1.38 -2.18; Zn 0.64 2.75 1.48; O 2.50 1.86 -0.92; Ga -1.83 0.43 -2.85; O 0.05 3.46 -0.22; In 1.38 -3.04 1.06", "imaginary_wavenumber_cm⁻¹": 87}, "end": {"hydrogen_is": "H on metal", "hydrogen": [{"nearest_O_Å": 2.315, "its_metals": "In at 1.77 Å (4 O), Zn at 2.18 Å (4 O)", "Bader_charge_e": -0.39}]}, "end_over_the_start_eV": {"r²SCAN": -0.19, "HSE06": -0.17, "DD-PBE0": -0.17, "HISS": -0.14, "HSE06, relaxed": -0.16}, "barrier_eV": {"r²SCAN": 0.65, "HSE06": 0.72, "DD-PBE0": 0.73, "HISS": 0.85, "HSE06, relaxed": 0.72}, "barrier's_range_across_methods": {"eV": 0.2, "percent_of_their_mean": 27}, "zero-point_change_eV": -0.09, "rates": {"100 °C": {"prefactor_THz": 210.0, "log10_of_the_rate_per_second": {"r²SCAN": 5.5, "HSE06": 4.6, "DD-PBE0": 4.5, "HISS": 2.9, "HSE06, relaxed": 4.7}, "range_in_decades": 2.7, "H's_rate_over_D's": 1.3}, "250 °C": {"prefactor_THz": 140.0, "log10_of_the_rate_per_second": {"r²SCAN": 7.9, "HSE06": 7.2, "DD-PBE0": 7.1, "HISS": 6.0, "HSE06, relaxed": 7.3}, "range_in_decades": 1.9, "H's_rate_over_D's": 1.2}, "400 °C": {"prefactor_THz": 120.0, "log10_of_the_rate_per_second": {"r²SCAN": 9.2, "HSE06": 8.7, "DD-PBE0": 8.6, "HISS": 7.7, "HSE06, relaxed": 8.7}, "range_in_decades": 1.5, "H's_rate_over_D's": 1.1}}}, {"hop": "from H on metal to a hydroxyl", "saddles_on_the_way": 1, "H_moves_Å": [2.64], "film's_change": {"furthest_move": "Zn by 0.52 Å", "move_over_0.5_Å": "1 Zn", "bonds_broken": "1 Zn–O"}, "saddle": {"its_unstable_mode_moves_most": "H", "hydrogen": [{"nearest_O_Å": 1.45, "next_O_Å": 2.46, "between_those_O_Å": 2.96, "nearest_O's_metals": "In at 2.12 Å (5 O), In at 2.12 Å (6 O), Zn at 2.15 Å (4 O)", "its_metals": "Zn at 1.69 Å (3 O), In at 2.10 Å (4 O)", "Bader_charge_e": -0.02}], "atoms_within_3.5_Å_of_the_moving_H_xyz": "H 0.00 0.00 0.00; O -0.46 1.18 -0.70; Zn 0.20 -0.02 1.68; In 1.05 -1.82 -0.12; Zn -2.19 -0.09 -0.72; O 1.92 -0.41 -1.49; O -1.13 -1.13 -2.06; In 0.00 0.56 -2.68; O 1.81 1.02 1.93; O -2.85 -1.08 0.77; O -0.83 1.30 2.76; Zn 2.63 1.42 -1.41; O -0.28 -1.39 2.99; In -1.69 2.90 -0.72", "imaginary_wavenumber_cm⁻¹": 1161}, "end": {"hydrogen_is": "a hydroxyl", "hydrogen": [{"nearest_O_Å": 0.97, "next_O_Å": 2.36, "between_those_O_Å": 3.28, "nearest_O's_metals": "In at 2.15 Å (5 O), In at 2.18 Å (6 O), Zn at 2.31 Å (4 O)", "Bader_charge_e": 0.58}], "trapped_electrons": {"of_the_highest_filled_level": "In with 4 O has 18% (and gains 0.60 e), Zn with 3 O has 15% (and gains 0.37 e)", "closest_of_those_metals": "In–Zn at 2.58 Å, against 3.01 in the perfect film"}}, "end_over_the_start_eV": {"r²SCAN": -0.3, "HSE06": -0.34, "DD-PBE0": -0.32, "HISS": -0.24, "HSE06, relaxed": -0.36}, "barrier_eV": {"r²SCAN": 0.8, "HSE06": 0.84, "DD-PBE0": 0.86, "HISS": 0.98, "HSE06, relaxed": 0.84}, "barrier's_range_across_methods": {"eV": 0.18, "percent_of_their_mean": 21}, "zero-point_change_eV": -0.08, "rates": {"100 °C": {"prefactor_THz": 190.0, "log10_of_the_rate_per_second": {"r²SCAN": 3.4, "HSE06": 2.9, "DD-PBE0": 2.7, "HISS": 1.0, "HSE06, relaxed": 2.9}, "range_in_decades": 2.4, "H's_rate_over_D's": 3.8}, "250 °C": {"prefactor_THz": 68.0, "log10_of_the_rate_per_second": {"r²SCAN": 6.1, "HSE06": 5.7, "DD-PBE0": 5.6, "HISS": 4.4, "HSE06, relaxed": 5.7}, "range_in_decades": 1.7, "H's_rate_over_D's": 2.2}, "400 °C": {"prefactor_THz": 45.0, "log10_of_the_rate_per_second": {"r²SCAN": 7.7, "HSE06": 7.4, "DD-PBE0": 7.2, "HISS": 6.3, "HSE06, relaxed": 7.4}, "range_in_decades": 1.3, "H's_rate_over_D's": 1.9}}, "notes": ["At the end, in r²SCAN, the highest filled level lies over the conduction edge or within 0.3 eV of it, so in a larger cell the band may take its electrons."]}]}], "note_on_the_runs": "A run of rough relaxations has up to four, with the time of all and the steps of the longest.", "run_times": ["rough r²SCAN relaxations of a search, in our DFT code, 18 runs (168 atoms): 317 to 540 s each on 8 vCPUs (AMD EPYC).", "rough r²SCAN bands, with their saddles and descents, in our DFT code, 40 runs (168 atoms): 158 to 2,533 s each on 8 vCPUs (AMD EPYC, Intel Xeon).", "r²SCAN saddle search and single point, in our DFT code, 4 runs (168 atoms): 294 to 419 s each on 8 vCPUs (AMD EPYC).", "single points in HSE06, DD-PBE0, HISS, with the search for lower states, in our DFT code, 6 runs (168 atoms): 37 to 41 s each on one H200.", "HSE06 saddle search and single point, in our DFT code, 3 runs (168 atoms): 27 to 29 s each on one H200.", "r²SCAN relaxation and single point, in our DFT code, 3 runs (168 atoms): 189 to 375 s each on 8 vCPUs (AMD EPYC).", "HSE06 relaxation and single point, in our DFT code, 3 runs (168 atoms): 20 to 22 s each on one H200.", "the whole cell's rough r²SCAN force constants, by finite differences, in our DFT code, 4 runs (168 atoms): 159 to 202 s each on one H200."]}